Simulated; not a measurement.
{"formula": "Gd2WO6", "space_group": "P2/c", "property": "altermagnetism and spin splitting", "method": {"name": "r²SCAN", "program": "dft", "known_error": "Its classing of a given order agreed with a second analysis for all 137 antiferromagnets in our tests, so it is as sure as the calculated order and structure."}, "notes": ["These values belong to the calculated collinear order, which may well not be the real one, and another order would have others.", "The values leave out spin–orbit coupling.", "The remaining notes are on the crystal's structure and ground state.", "In a wide-gap oxide of Ti, V, Nb, Ta, Mo or W, the gap in r²SCAN is typically 0 to 15% below the measured edge of absorption, by our tests.", "r²SCAN can choose the wrong magnetic order, or give one to a crystal that really has none."], "caution": "The crystal's structure or ground state is in some doubt; see the notes after the results.", "values": {"is_altermagnet": false, "largest_spin_moment_within_a_sphere_μB": 6.88, "best_other_order_less_best_altermagnet_meV_per_magnetic_atom": -0.6}, "structure": {"cell": {"a": 7.702, "b": 5.405, "c": 11.492, "beta": 104.12}, "sites": [["Gd", "2e", 0, 0.1825, 0.25], ["Gd", "2f", 0.5, 0.2363, 0.25], ["Gd", "4g", 0.2991, 0.3085, 0.9229], ["W", "4g", 0.2208, 0.248, 0.6128], ["O", "4g", 0.0069, 0.1414, 0.889], ["O", "4g", 0.1362, 0.3483, 0.4544], ["O", "4g", 0.2092, 0.4909, 0.2266], ["O", "4g", 0.2826, 0.0378, 0.7691], ["O", "4g", 0.3527, 0.0142, 0.0703], ["O", "4g", 0.4354, 0.4624, 0.6038]], "relaxed_in": "r²SCAN", "starting_structure": "a guess, made by putting other elements into another crystal's structure, and relaxing or resizing it with learned potentials"}, "ground_state": {"method": "r²SCAN", "program": "dft", "energy_above_hull_meV_per_atom": 0, "magnetic_order": "antiferromagnetic", "kind_of_order_is_decided_in_this_method": false}, "notes_on_the_results": {"notes": ["In the calculated order, spins are opposed in half of the Gd2–Gd3 pairs at 3.72 Å and in all of the Gd1–Gd3 pairs at 3.75 Å. An element's sites are numbered as they come in the structure. The real crystal's pattern can be another.", "It isn't an altermagnet, since an inversion takes one spin's atoms to the other's, which makes the two spins' bands the same at every k-point. Of the orders that were searched, the best altermagnet lies 0.6 meV per Gd higher. That compares the best order of each sort on the structure and k-points of the search's rougher runs, and so leaves out what each gains by relaxing.", "The remaining notes are on the crystal's structure and ground state.", "The magnetic order is undecided, since the lowest states are too close to rank with confidence."]}}